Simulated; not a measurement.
{"material": "Pa-3 RuSe₂(100) on I4/mcm RbN₃(112)", "family": "junctions of semiconductors and insulators", "design": {"substrate": "RbN3", "film": "RuSe2", "fit": 1}, "method": "One abrupt interface between two stoichiometric slabs in vacuum, at 0 K, with the film strained to the substrate. Indices are on the axes of each space group's standard setting. Each crystal was relaxed beforehand in r²SCAN+rVV10 in VASP. The learned potential PET-MAD ranked its faces and endings, and with D3 chose the arrangement, and but for magnetic metals and some other magnets set the film's thinning and inner displacements and each slab's far face, which DFT holds as they are. r²SCAN+rVV10 in our DFT code (PAW, 480 eV, dipole correction) relaxed up to 6 Å on each side of the interface, and the same atoms of each slab alone, for up to three pairs of endings. The values are those of the pair with the highest work of separation less the cost of its two cuts, which is the potential's less what the bare slabs gain in DFT. Band edges are those of the unstrained bulk crystals in HSE06, plus any spin–orbit shift from r²SCAN in VASP, lined up by the atoms' potentials in each slab's middle, and followed to the interface along any field there.", "check_against_measurements": {"summary": "The valence offsets were compared with published measurements on 103 pairs, whatever face was measured, and the conduction offsets on 40, many of them derived from measured gaps. They were 0.91 and 0.93 eV off (root mean square). Half of the valence offsets were within 0.38 eV, but 19 missed by over 1 eV, and the worst by 3.9 eV. Sorted afterwards, those with a face that is said to be made neutral by a partly filled plane, or with a warning of a field, did no better than predicting no change, and those with a gap of over 6 eV were about 1.2 eV off. The work and the dipole are unchecked. About a fifth of the library was added after this comparison: most of its magnets, ordered alloys and semimetals, every crystal of over 24 atoms, and those with Pr, Nd or a noble gas.", "properties": {"valence offset": {"bar": "missed, with a mean error in a change of 0.92 eV, against a bar of 0.35 and 1.76 for predicting no change", "least_change_taken_as_resolved": "0.95 eV"}, "conduction offset": {"bar": "missed, with a mean error in a change of 0.70 eV, against a bar of 0.35 and 1.42 for predicting no change", "least_change_taken_as_resolved": "0.95 eV"}}}, "warnings": ["Nothing tests how far the two crystals would react in time, or whether this interface could be grown. Other faces, endings or oxygen contents can give very different values."], "caution": "Some of these results are doubtful; see the notes after them.", "substrate": {"formula": "RbN3", "space_group": "I4/mcm", "lattice_lengths_A": [6.255, 6.255, 7.357], "face": "(112)", "cells_in_the_ending": 1, "outer_planes_before_relaxing": "N, Rb₂N₄ at 0.8 Å, N at 1.5 Å, N at 2.8 Å", "on_the_relaxed_bare_face": "each element's outermost atom lies at a depth of 0.0 Å for N and 0.5 Å for Rb", "hse06_gap_eV": 5.56, "r2scan_rvv10_gap_without_spin_orbit_coupling_eV": 4.67, "spin_orbit_coupling_included": true, "bare_ionisation_energy_eV": 5.42, "bare_electron_affinity_eV": -0.14}, "film": {"formula": "RuSe2", "space_group": "Pa-3", "lattice_lengths_A": [5.957, 5.957, 5.957], "face": "(100)", "cells_in_the_ending": 1, "outer_planes_before_relaxing": "Se₂, Ru₂ at 0.7 Å, Se₂ at 1.4 Å, Se₂ at 3.0 Å", "on_the_relaxed_bare_face": "each element's outermost atom lies at a depth of 0.0 Å for Se and 0.9 Å for Ru", "note": "The lattice lengths are the unstrained crystal's, and the bare levels the strained film's.", "hse06_gap_eV": 1.23, "r2scan_rvv10_gap_without_spin_orbit_coupling_eV": 0.47, "spin_orbit_coupling_included": true, "bare_ionisation_energy_eV": 5.95, "bare_electron_affinity_eV": 4.72}, "fit": "3 cells of RuSe₂(100) on 2 of RbN₃(112), with [010] along [11-1], in 101.8 Å² and 256 atoms; the film is strained by −1.0% and −3.4% in the plane and +1.0% along its normal", "values": {"valence_offset_eV": 1.57, "conduction_offset_eV": -2.76, "work_of_separation_J_per_m2": 0.51, "shortest_distance_across_A": 2.14, "interface_dipole_eV": 2.1, "alignment": "straddling (type I), with the lower conduction edge in RuSe₂ and the higher valence edge in RuSe₂"}, "standard_errors": {}, "definitions": {"valence_offset_eV": "The film's valence edge less the substrate's.", "conduction_offset_eV": "The film's conduction edge less the substrate's.", "work_of_separation_J_per_m2": "The energy to part the interface into two relaxed slabs, with the film still strained.", "shortest_distance_across_A": "The shortest distance between an atom of the substrate and one of the film.", "interface_dipole_eV": "How far joining raises the film's levels against the substrate's, from where a common vacuum level puts them."}, "search": ["the learned potential PET-MAD, with D3's dispersion, relaxed 32 placings, and has a work of separation of 0.46 J/m² for this one", "RbN₃ ends, before relaxing and in one cell of its face, in N, Rb₂N₄ at 0.8 Å, N at 1.5 Å, N at 2.8 Å", "RuSe₂ ends, before relaxing and in one cell of its face, in Se₂, Ru₂ at 0.7 Å, Se₂ at 1.4 Å, Se₂ at 3.0 Å"], "other_endings": [], "bonding": "shortest distance across 2.14 Å (Ru–N, the film's atom first); contacts within 1.17 times their covalent radii and 0.7 Å of both atoms' shortest: Ru–N 2.9 per nm² at 2.14–2.20 Å, Se–Rb 6.9 per nm² at 3.18–3.73 Å, Ru–Rb 1.0 per nm² at 3.86 Å", "structure": {"cell_A": [[5.753, 0.0, 0.0], [0.0, 17.692, 0.0], [0.0, 0.0, 57.6]], "symbols": "N Rb Rb N N N N N N Rb Rb N N N N N N Rb Rb N N N N N N Rb Rb N N N N N N Rb Rb N N N N N N Rb Rb N N N N N N Rb Rb N N N N N N Rb Rb N N N N N N Rb Rb N N N N N N Rb Rb N N N N N N Rb Rb N N N N N N Rb Rb N N N N N N Rb Rb N N N N N N Rb Rb N N N N N Se Se Ru Ru Se Se Se Se Ru Ru Se Se Se Se Ru Ru Se Se Se Se Ru Ru Se Se Se Se Ru Ru Se Se Se Se Ru Ru Se Se Se Se Ru Ru Se Se Se Se Ru Ru Se Se Se Se Ru Ru Se Se Se Se Ru Ru Se Se Se Se Ru Ru Se Se Se Se Ru Ru Se Se Se Se Ru Ru Se Se Se Se Ru Ru Se Se Se Se Ru Ru Se Se Se Se Ru Ru Se Se Se Se Ru Ru Se Se Se Se Ru Ru Se Se Se Se Ru Ru Se Se Se Se Ru Ru Se Se Se Se Ru Ru Se Se Se Se Ru Ru Se Se Se Se Ru Ru Se Se Se Se Ru Ru Se Se", "substrate_atoms": 112, "positions_from_the_learned_potential_A": [[0.12, 6.64, 7.29], [1.95, 17.66, 7.72], [1.95, 4.46, 7.71], [4.86, 6.64, 7.86], [4.84, 2.22, 7.81], [4.84, 1.04, 7.81], [4.85, 3.39, 7.79], [3.83, 6.64, 8.45], [2.27, 2.22, 9.72], [4.3, 4.43, 10.59], [4.29, 17.69, 10.59], [1.41, 2.22, 10.53], [1.42, 6.63, 10.56], [1.42, 5.46, 10.57], [1.42, 7.81, 10.56], [0.55, 2.22, 11.33], [4.71, 6.63, 12.69], [0.92, -0.0, 13.44], [0.92, 4.42, 13.44], [3.8, 6.63, 13.44], [3.8, 2.21, 13.44], [3.8, 1.03, 13.44], [3.8, 3.39, 13.44], [2.89, 6.63, 14.2], [1.31, 2.21, 15.51], [3.27, 4.42, 16.27], [3.27, -0.0, 16.27], [0.4, 2.21, 16.27], [0.4, 6.63, 16.27], [0.4, 5.45, 16.27], [0.4, 7.82, 16.27], [5.24, 2.21, 17.03], [3.66, 6.63, 18.34], [5.62, -0.0, 19.1], [5.62, 4.42, 19.1], [2.75, 6.63, 19.1], [2.75, 2.21, 19.1], [2.75, 1.03, 19.1], [2.75, 3.39, 19.1], [1.84, 6.63, 19.86], [0.21, 2.21, 21.27], [2.26, 4.4, 22.04], [2.15, 0.03, 21.89], [5.08, 2.18, 22.03], [5.15, 6.61, 22.01], [5.15, 5.43, 22.03], [5.16, 7.78, 22.0], [4.19, 2.15, 22.8], [2.76, 6.57, 24.31], [4.37, 17.54, 24.79], [4.84, 4.39, 24.79], [2.49, 6.73, 25.44], [1.86, 1.95, 25.73], [2.23, 1.08, 26.44], [1.52, 2.78, 24.98], [2.14, 6.87, 26.55], [0.12, 15.49, 7.29], [1.95, 8.81, 7.72], [1.95, 13.31, 7.71], [4.86, 15.49, 7.86], [4.84, 11.06, 7.81], [4.84, 9.88, 7.81], [4.85, 12.24, 7.79], [3.83, 15.49, 8.45], [2.27, 11.06, 9.72], [4.3, 13.28, 10.59], [4.29, 8.84, 10.59], [1.41, 11.06, 10.53], [1.42, 15.48, 10.56], [1.42, 14.3, 10.57], [1.42, 16.65, 10.56], [0.55, 11.06, 11.33], [4.71, 15.48, 12.69], [0.92, 8.85, 13.44], [0.92, 13.27, 13.44], [3.8, 15.48, 13.44], [3.8, 11.06, 13.44], [3.8, 9.87, 13.44], [3.8, 12.24, 13.44], [2.89, 15.48, 14.2], [1.31, 11.06, 15.51], [3.27, 13.27, 16.27], [3.27, 8.85, 16.27], [0.4, 11.06, 16.27], [0.4, 15.48, 16.27], [0.4, 14.3, 16.27], [0.4, 16.66, 16.27], [5.24, 11.06, 17.03], [3.66, 15.48, 18.34], [5.62, 8.85, 19.1], [5.62, 13.27, 19.1], [2.75, 15.48, 19.1], [2.75, 11.06, 19.1], [2.75, 9.87, 19.1], [2.75, 12.24, 19.1], [1.84, 15.48, 19.86], [0.34, 11.06, 21.18], [2.29, 13.25, 21.91], [2.3, 8.82, 21.98], [5.21, 11.07, 21.95], [5.06, 15.53, 21.88], [5.11, 14.36, 21.84], [5.0, 16.71, 21.94], [4.32, 11.09, 22.72], [1.84, 16.0, 24.54], [4.82, 8.94, 24.78], [5.02, 13.4, 24.58], [1.2, 15.86, 25.51], [1.94, 11.24, 24.73], [1.77, 10.08, 24.64], [2.12, 12.4, 24.81], [0.46, 15.66, 26.4], [0.62, 15.42, 50.31], [2.18, 0.67, 50.31], [2.78, 16.19, 49.43], [0.02, 1.44, 49.43], [5.04, 16.86, 48.88], [3.52, 13.91, 48.88], [0.64, 13.87, 47.28], [2.16, 16.82, 47.28], [2.84, 1.35, 46.56], [5.72, 16.09, 46.56], [5.03, 0.63, 45.82], [3.52, 15.37, 45.82], [0.64, 15.38, 44.28], [2.16, 0.64, 44.28], [2.84, 16.09, 43.54], [5.72, 1.35, 43.54], [5.04, 16.8, 42.81], [3.52, 13.85, 42.81], [0.64, 13.85, 41.27], [2.16, 16.8, 41.27], [2.84, 1.35, 40.54], [5.71, 16.09, 40.54], [5.04, 0.64, 39.8], [3.52, 15.39, 39.8], [0.64, 15.38, 38.26], [2.16, 0.64, 38.26], [2.84, 16.09, 37.53], [5.72, 1.35, 37.53], [5.04, 16.8, 36.79], [3.52, 13.85, 36.79], [0.64, 13.85, 35.25], [2.16, 16.8, 35.25], [2.84, 1.35, 34.52], [5.71, 16.09, 34.52], [5.04, 0.64, 33.78], [3.52, 15.39, 33.78], [0.63, 15.39, 32.22], [2.16, 0.64, 32.24], [2.84, 16.1, 31.49], [5.71, 1.35, 31.51], [5.05, 16.81, 30.74], [3.5, 13.87, 30.78], [0.64, 13.9, 29.18], [2.17, 16.85, 29.17], [2.83, 1.42, 28.53], [5.71, 16.17, 28.51], [5.05, 0.71, 27.8], [3.48, 15.41, 27.76], [0.62, 9.52, 50.31], [2.18, 12.47, 50.31], [2.78, 10.29, 49.43], [0.02, 13.24, 49.43], [5.04, 10.96, 48.88], [3.52, 8.01, 48.88], [0.64, 7.98, 47.28], [2.16, 10.92, 47.28], [2.84, 13.14, 46.56], [5.72, 10.19, 46.56], [5.03, 12.42, 45.82], [3.52, 9.48, 45.82], [0.64, 9.49, 44.28], [2.16, 12.44, 44.28], [2.84, 10.2, 43.54], [5.72, 13.14, 43.54], [5.04, 10.9, 42.81], [3.52, 7.95, 42.81], [0.64, 7.96, 41.27], [2.16, 10.9, 41.27], [2.84, 13.14, 40.54], [5.71, 10.2, 40.54], [5.04, 12.44, 39.8], [3.52, 9.49, 39.8], [0.64, 9.49, 38.26], [2.16, 12.44, 38.26], [2.84, 10.2, 37.53], [5.72, 13.14, 37.53], [5.04, 10.9, 36.79], [3.52, 7.95, 36.79], [0.64, 7.96, 35.25], [2.16, 10.9, 35.25], [2.84, 13.14, 34.52], [5.71, 10.2, 34.52], [5.04, 12.44, 33.78], [3.52, 9.49, 33.78], [0.64, 9.48, 32.25], [2.15, 12.42, 32.26], [2.84, 10.18, 31.51], [5.71, 13.14, 31.49], [5.03, 10.91, 30.81], [3.5, 7.95, 30.75], [0.6, 7.99, 29.19], [2.15, 10.94, 29.21], [2.86, 13.22, 28.63], [5.66, 10.25, 28.66], [5.06, 12.42, 27.77], [3.51, 9.52, 27.79], [0.62, 3.62, 50.31], [2.18, 6.57, 50.31], [2.78, 4.39, 49.43], [0.02, 7.34, 49.43], [5.04, 5.06, 48.88], [3.52, 2.12, 48.88], [0.64, 2.08, 47.28], [2.16, 5.03, 47.28], [2.84, 7.24, 46.56], [5.72, 4.29, 46.56], [5.03, 6.53, 45.82], [3.52, 3.58, 45.82], [0.64, 3.59, 44.28], [2.16, 6.54, 44.28], [2.84, 4.3, 43.54], [5.72, 7.25, 43.54], [5.04, 5.01, 42.81], [3.52, 2.06, 42.81], [0.64, 2.06, 41.27], [2.16, 5.01, 41.27], [2.84, 7.25, 40.54], [5.71, 4.3, 40.54], [5.04, 6.54, 39.8], [3.52, 3.59, 39.8], [0.64, 3.59, 38.26], [2.16, 6.54, 38.26], [2.84, 4.3, 37.53], [5.72, 7.25, 37.53], [5.04, 5.01, 36.79], [3.52, 2.06, 36.79], [0.64, 2.06, 35.25], [2.16, 5.01, 35.25], [2.84, 7.25, 34.52], [5.71, 4.3, 34.52], [5.04, 6.54, 33.78], [3.52, 3.59, 33.78], [0.64, 3.58, 32.25], [2.16, 6.53, 32.24], [2.84, 4.29, 31.51], [5.7, 7.25, 31.51], [5.03, 5.03, 30.81], [3.5, 2.06, 30.76], [0.62, 2.11, 29.21], [2.14, 5.05, 29.22], [2.82, 7.3, 28.54], [5.66, 4.38, 28.65], [5.03, 6.54, 27.77], [3.51, 3.65, 27.8]], "relaxed_positions_A": [[0.12, 6.64, 7.29], [1.95, 17.66, 7.72], [1.95, 4.46, 7.71], [4.86, 6.64, 7.86], [4.84, 2.22, 7.81], [4.84, 1.04, 7.81], [4.85, 3.39, 7.79], [3.83, 6.64, 8.45], [2.27, 2.22, 9.72], [4.3, 4.43, 10.59], [4.29, 17.69, 10.59], [1.41, 2.22, 10.53], [1.42, 6.63, 10.56], [1.42, 5.46, 10.57], [1.42, 7.81, 10.56], [0.55, 2.22, 11.33], [4.71, 6.63, 12.69], [0.92, 0.0, 13.44], [0.92, 4.42, 13.44], [3.8, 6.63, 13.44], [3.8, 2.21, 13.44], [3.8, 1.03, 13.44], [3.8, 3.39, 13.44], [2.89, 6.63, 14.2], [1.31, 2.21, 15.51], [3.27, 4.42, 16.27], [3.27, 0.0, 16.27], [0.4, 2.21, 16.27], [0.4, 6.63, 16.27], [0.4, 5.45, 16.27], [0.4, 7.82, 16.27], [5.24, 2.21, 17.03], [3.66, 6.63, 18.34], [5.62, 0.0, 19.1], [5.62, 4.42, 19.1], [2.75, 6.63, 19.1], [2.75, 2.21, 19.1], [2.75, 1.03, 19.1], [2.75, 3.39, 19.1], [1.84, 6.63, 19.86], [0.18, 2.23, 21.16], [2.23, 4.37, 22.02], [2.07, 0.1, 21.99], [5.04, 2.21, 21.93], [5.11, 6.6, 21.94], [5.11, 5.43, 21.94], [5.11, 7.78, 21.94], [4.15, 2.2, 22.71], [2.67, 6.41, 24.21], [4.52, 17.61, 24.69], [5.06, 4.37, 24.74], [2.44, 6.67, 25.35], [1.78, 1.64, 25.52], [2.29, 1.02, 26.39], [1.26, 2.18, 24.62], [2.17, 6.94, 26.46], [0.12, 15.49, 7.29], [1.95, 8.81, 7.72], [1.95, 13.31, 7.71], [4.86, 15.49, 7.86], [4.84, 11.06, 7.81], [4.84, 9.88, 7.81], [4.85, 12.24, 7.79], [3.83, 15.49, 8.45], [2.27, 11.06, 9.72], [4.3, 13.28, 10.59], [4.29, 8.84, 10.59], [1.41, 11.06, 10.53], [1.42, 15.48, 10.56], [1.42, 14.3, 10.57], [1.42, 16.65, 10.56], [0.55, 11.06, 11.33], [4.71, 15.48, 12.69], [0.92, 8.85, 13.44], [0.92, 13.27, 13.44], [3.8, 15.48, 13.44], [3.8, 11.06, 13.44], [3.8, 9.87, 13.44], [3.8, 12.24, 13.44], [2.89, 15.48, 14.2], [1.31, 11.06, 15.51], [3.27, 13.27, 16.27], [3.27, 8.85, 16.27], [0.4, 11.06, 16.27], [0.4, 15.48, 16.27], [0.4, 14.3, 16.27], [0.4, 16.66, 16.27], [5.24, 11.06, 17.03], [3.66, 15.48, 18.34], [5.62, 8.85, 19.1], [5.62, 13.27, 19.1], [2.75, 15.48, 19.1], [2.75, 11.06, 19.1], [2.75, 9.87, 19.1], [2.75, 12.24, 19.1], [1.84, 15.48, 19.86], [0.29, 11.06, 21.18], [2.2, 13.27, 21.98], [2.26, 8.82, 21.98], [5.16, 11.09, 21.96], [4.99, 15.52, 21.86], [5.04, 14.35, 21.86], [4.93, 16.7, 21.86], [4.28, 11.11, 22.74], [1.86, 16.01, 24.4], [4.76, 8.84, 24.76], [4.78, 13.53, 24.72], [1.26, 15.87, 25.4], [1.79, 11.26, 24.7], [1.63, 10.11, 24.56], [1.95, 12.43, 24.84], [0.6, 15.7, 26.36], [0.65, 15.42, 50.21], [2.21, 0.68, 50.21], [2.82, 16.19, 49.32], [0.06, 1.45, 49.32], [5.07, 16.87, 48.78], [3.55, 13.92, 48.78], [0.68, 13.88, 47.18], [2.19, 16.83, 47.17], [2.87, 1.35, 46.46], [5.75, 16.1, 46.46], [5.07, 0.64, 45.71], [3.56, 15.38, 45.71], [0.68, 15.39, 44.17], [2.2, 0.65, 44.17], [2.88, 16.1, 43.44], [5.75, 1.36, 43.44], [5.08, 16.81, 42.71], [3.55, 13.86, 42.71], [0.67, 13.86, 41.17], [2.2, 16.81, 41.17], [2.88, 1.36, 40.43], [5.75, 16.1, 40.43], [5.07, 0.65, 39.7], [3.55, 15.39, 39.7], [0.68, 15.39, 38.16], [2.2, 0.65, 38.16], [2.88, 16.1, 37.42], [5.75, 1.36, 37.42], [5.08, 16.81, 36.69], [3.55, 13.86, 36.69], [0.67, 13.86, 35.15], [2.2, 16.81, 35.15], [2.88, 1.36, 34.42], [5.75, 16.1, 34.42], [5.07, 0.65, 33.68], [3.55, 15.39, 33.68], [0.67, 15.41, 32.14], [2.2, 0.65, 32.14], [2.88, 16.11, 31.39], [5.76, 1.36, 31.41], [5.08, 16.82, 30.64], [3.56, 13.89, 30.68], [0.68, 13.92, 29.13], [2.21, 16.86, 29.1], [2.88, 1.43, 28.45], [5.76, 16.17, 28.42], [5.1, 0.72, 27.71], [3.55, 15.4, 27.68], [0.65, 9.53, 50.21], [2.21, 12.48, 50.21], [2.82, 10.3, 49.32], [0.06, 13.25, 49.32], [5.07, 10.97, 48.78], [3.55, 8.02, 48.78], [0.68, 7.98, 47.18], [2.19, 10.93, 47.17], [2.87, 13.15, 46.46], [5.75, 10.2, 46.46], [5.07, 12.43, 45.71], [3.56, 9.48, 45.71], [0.68, 9.49, 44.17], [2.2, 12.44, 44.17], [2.88, 10.2, 43.44], [5.75, 13.15, 43.44], [5.08, 10.91, 42.71], [3.55, 7.96, 42.71], [0.67, 7.96, 41.17], [2.2, 10.91, 41.17], [2.88, 13.15, 40.43], [5.75, 10.2, 40.43], [5.07, 12.44, 39.7], [3.55, 9.49, 39.7], [0.68, 9.49, 38.16], [2.2, 12.44, 38.16], [2.88, 10.2, 37.42], [5.75, 13.15, 37.42], [5.08, 10.91, 36.69], [3.55, 7.96, 36.69], [0.67, 7.96, 35.15], [2.2, 10.91, 35.15], [2.88, 13.15, 34.42], [5.75, 10.2, 34.42], [5.07, 12.44, 33.68], [3.55, 9.49, 33.68], [0.68, 9.49, 32.16], [2.19, 12.45, 32.16], [2.87, 10.21, 31.42], [5.75, 13.16, 31.4], [5.06, 10.93, 30.71], [3.54, 7.97, 30.66], [0.65, 8.01, 29.12], [2.18, 10.97, 29.16], [2.9, 13.23, 28.53], [5.71, 10.27, 28.56], [5.08, 12.42, 27.74], [3.52, 9.55, 27.71], [0.65, 3.63, 50.21], [2.21, 6.58, 50.21], [2.82, 4.4, 49.32], [0.06, 7.35, 49.32], [5.07, 5.07, 48.78], [3.55, 2.12, 48.78], [0.68, 2.09, 47.18], [2.19, 5.03, 47.17], [2.87, 7.25, 46.46], [5.75, 4.3, 46.46], [5.07, 6.53, 45.71], [3.56, 3.59, 45.71], [0.68, 3.6, 44.17], [2.2, 6.55, 44.17], [2.88, 4.31, 43.44], [5.75, 7.25, 43.44], [5.08, 5.01, 42.71], [3.55, 2.06, 42.71], [0.67, 2.07, 41.17], [2.2, 5.01, 41.17], [2.88, 7.25, 40.43], [5.75, 4.31, 40.43], [5.07, 6.55, 39.7], [3.55, 3.6, 39.7], [0.68, 3.6, 38.16], [2.2, 6.55, 38.16], [2.88, 4.31, 37.42], [5.75, 7.25, 37.42], [5.08, 5.01, 36.69], [3.55, 2.06, 36.69], [0.67, 2.07, 35.15], [2.2, 5.01, 35.15], [2.88, 7.25, 34.42], [5.75, 4.31, 34.42], [5.07, 6.55, 33.68], [3.55, 3.6, 33.68], [0.68, 3.59, 32.16], [2.2, 6.55, 32.14], [2.87, 4.31, 31.4], [5.75, 7.26, 31.41], [5.06, 5.04, 30.7], [3.55, 2.07, 30.66], [0.67, 2.12, 29.14], [2.17, 5.07, 29.14], [2.85, 7.32, 28.44], [5.7, 4.39, 28.54], [5.05, 6.55, 27.69], [3.51, 3.63, 27.67]], "largest_force_eV_per_A": 0.076}, "notes_on_the_results": {"warnings": ["The joined cell has rearranged, moving an atom of N in RbN₃ by 1.7 Å, and another search could end elsewhere."]}, "run_times": ["structure search with the learned potential PET-MAD and D3 (256 atoms): 938 s on 16 vCPUs (AMD EPYC).", "r²SCAN+rVV10 potentials and edges of a bulk crystal in our DFT code, 2 runs (8 to 12 atoms): 6 to 7 s each on 16 vCPUs (AMD EPYC).", "HSE06 band edges of a bulk crystal in our DFT code, 2 runs (8 to 12 atoms): 7 to 13 s each on 16 vCPUs (AMD EPYC).", "r²SCAN+rVV10 relaxation of a slab in our DFT code (256 atoms): 2,564 s on 60 vCPUs (Intel Xeon).", "r²SCAN+rVV10 single point of a slab in our DFT code (256 atoms): 508 s on 60 vCPUs (Intel Xeon).", "r²SCAN+rVV10 relaxation of a slab in our DFT code, 2 runs (112 to 144 atoms): 178 to 565 s each on 16 vCPUs (Intel Xeon).", "r²SCAN+rVV10 single point of a slab in our DFT code, 2 runs (112 to 144 atoms): 155 to 198 s each on 16 vCPUs (Intel Xeon)."]}